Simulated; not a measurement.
{"material": "I4/mmm Ba₄As₂O(001) on I-42m Zr₃GeO₈(001)", "family": "junctions of semiconductors and insulators", "design": {"substrate": "Zr3GeO8", "film": "Ba4As2O", "fit": 1}, "method": "One abrupt interface between two stoichiometric slabs in vacuum, at 0 K, with the film strained to the substrate. Indices are on the axes of each space group's standard setting. Each crystal was relaxed beforehand in r²SCAN+rVV10 in VASP. The learned potential PET-MAD ranked its faces and endings, and with D3 chose the arrangement, and but for magnetic metals and some other magnets set the film's thinning and inner displacements and each slab's far face, which DFT holds as they are. r²SCAN+rVV10 in our DFT code (PAW, 480 eV, dipole correction) relaxed up to 6 Å on each side of the interface, and the same atoms of each slab alone, for up to three pairs of endings. The values are those of the pair with the highest work of separation less the cost of its two cuts, which is the potential's less what the bare slabs gain in DFT. Band edges are those of the unstrained bulk crystals in HSE06, plus any spin–orbit shift from r²SCAN in VASP, lined up by the atoms' potentials in each slab's middle, and followed to the interface along any field there.", "check_against_measurements": {"summary": "The valence offsets were compared with published measurements on 103 pairs, whatever face was measured, and the conduction offsets on 40, many of them derived from measured gaps. They were 0.91 and 0.93 eV off (root mean square). Half of the valence offsets were within 0.38 eV, but 19 missed by over 1 eV, and the worst by 3.9 eV. Sorted afterwards, those with a face that is said to be made neutral by a partly filled plane, or with a warning of a field, did no better than predicting no change, and those with a gap of over 6 eV were about 1.2 eV off. The work and the dipole are unchecked. About a fifth of the library was added after this comparison: most of its magnets, ordered alloys and semimetals, every crystal of over 24 atoms, and those with Pr, Nd or a noble gas.", "properties": {"valence offset": {"bar": "missed, with a mean error in a change of 0.92 eV, against a bar of 0.35 and 1.76 for predicting no change", "least_change_taken_as_resolved": "0.95 eV"}, "conduction offset": {"bar": "missed, with a mean error in a change of 0.70 eV, against a bar of 0.35 and 1.42 for predicting no change", "least_change_taken_as_resolved": "0.95 eV"}}}, "known_limit": "Our DFT code often warns that a k-mesh, which is shifted off Γ, lacks the crystal's symmetry. For 107 bulk crystals with that warning, the HSE06 gaps were within 0.1 eV of VASP's. Its effect on the slabs is untested.", "warnings": ["Nothing tests how far the two crystals would react in time, or whether this interface could be grown. Other faces, endings or oxygen contents can give very different values."], "substrate": {"formula": "Zr3GeO8", "space_group": "I-42m", "lattice_lengths_A": [5.009, 5.009, 10.454], "face": "(001)", "cells_in_the_ending": 1, "outer_planes_before_relaxing": "O₂, ZrGe at 0.9 Å, O₂ at 1.9 Å, O₂ at 2.6 Å", "on_the_relaxed_bare_face": "each element's outermost atom lies at a depth of 0.0 Å for O, 0.7 Å for Ge and 0.9 Å for Zr", "hse06_gap_eV": 5.72, "r2scan_rvv10_gap_without_spin_orbit_coupling_eV": 4.58, "spin_orbit_coupling_included": true, "bare_ionisation_energy_eV": 8.66, "bare_electron_affinity_eV": 2.94}, "film": {"formula": "Ba4As2O", "space_group": "I4/mmm", "lattice_lengths_A": [5.136, 5.136, 17.242], "face": "(001)", "cells_in_the_ending": 1, "outer_planes_before_relaxing": "Ba, As at 0.7 Å", "on_the_relaxed_bare_face": "each element's outermost atom lies at a depth of 0.0 Å for Ba, 0.7 Å for As and 2.5 Å for O", "note": "The lattice lengths are the unstrained crystal's, and the bare levels the strained film's.", "hse06_gap_eV": 1.13, "r2scan_rvv10_gap_without_spin_orbit_coupling_eV": 0.94, "spin_orbit_coupling_included": true, "bare_ionisation_energy_eV": 3.12, "bare_electron_affinity_eV": 1.99}, "fit": "1 cell of Ba₄As₂O(001) on 1 of Zr₃GeO₈(001), with [100] along [100], in 25.1 Å² and 69 atoms; the film is strained by −2.5% and −2.5% in the plane and +1.6% along its normal", "values": {"valence_offset_eV": 4.3, "conduction_offset_eV": -0.28, "work_of_separation_J_per_m2": 0.71, "shortest_distance_across_A": 2.67, "interface_dipole_eV": -1.23, "alignment": "straddling (type I), with the lower conduction edge in Ba₄As₂O and the higher valence edge in Ba₄As₂O"}, "standard_errors": {}, "definitions": {"valence_offset_eV": "The film's valence edge less the substrate's.", "conduction_offset_eV": "The film's conduction edge less the substrate's.", "work_of_separation_J_per_m2": "The energy to part the interface into two relaxed slabs, with the film still strained.", "shortest_distance_across_A": "The shortest distance between an atom of the substrate and one of the film.", "interface_dipole_eV": "How far joining raises the film's levels against the substrate's, from where a common vacuum level puts them."}, "search": ["the learned potential PET-MAD, with D3's dispersion, relaxed 32 placings of 2 pairs of endings, and has a work of separation of 0.84 J/m² for this one", "Zr₃GeO₈ ends, before relaxing and in one cell of its face, in O₂, ZrGe at 0.9 Å, O₂ at 1.9 Å, O₂ at 2.6 Å", "Ba₄As₂O ends, before relaxing and in one cell of its face, in Ba, As at 0.7 Å"], "other_endings": ["in the same DFT with Zr₃GeO₈ ending in O₂, Zr₂ at 1.0 Å, O₂ at 1.9 Å, O₂ at 2.6 Å, which ranks 0.12 J/m² behind: valence offset +5.43 eV, conduction offset +0.85 eV, dipole −0.27 eV and work of separation 0.59 J/m², with a bare ionisation energy of 8.82 eV for Zr₃GeO₈ and Ba–O nearest across (its joined cell's furthest atom, of O, moved 0.39 Å; less sure, for a field in a slab and charge in r²SCAN's own bands)"], "bonding": "shortest distance across 2.67 Å (Ba–O, the film's atom first); contacts within 1.17 times their covalent radii and 0.7 Å of both atoms' shortest: Ba–O 8.0 per nm² at 2.67 Å, Ba–Ge 4.0 per nm² at 3.16 Å, As–Zr 4.0 per nm² at 3.41 Å", "structure": {"cell_A": [[5.009, 0.0, 0.0], [0.0, 5.009, 0.0], [0.0, 0.0, 60.48]], "symbols": "O O Zr Zr O O O O Zr Ge O O O O Zr Zr O O O O Zr Ge O O O O Zr Zr O O O O Zr Ge O O O O Zr Zr O O O O Zr Ge O O Ba As Ba Ba O As Ba Ba As Ba Ba O As Ba Ba As Ba Ba O As Ba", "substrate_atoms": 48, "positions_from_the_learned_potential_A": [[1.16, 1.18, 7.17], [3.84, 3.85, 7.17], [5.0, 2.51, 8.13], [2.5, 0.01, 8.13], [3.5, 1.51, 9.02], [1.5, 3.51, 9.02], [1.07, 1.08, 9.85], [3.94, 3.93, 9.85], [2.5, 2.51, 10.73], [5.01, 0.0, 10.76], [1.08, 3.93, 11.67], [3.93, 1.08, 11.67], [3.49, 3.49, 12.41], [1.52, 1.52, 12.41], [2.5, 0.0, 13.36], [0.0, 2.5, 13.36], [0.99, 4.02, 14.32], [4.02, 0.99, 14.32], [3.57, 3.57, 15.04], [1.44, 1.44, 15.04], [0.0, 0.0, 15.98], [2.5, 2.5, 15.98], [3.57, 1.44, 16.91], [1.44, 3.57, 16.91], [0.99, 0.99, 17.64], [4.02, 4.02, 17.64], [0.0, 2.5, 18.59], [2.5, 0.0, 18.59], [3.49, 1.52, 19.54], [1.52, 3.49, 19.54], [1.07, 1.07, 20.27], [3.94, 3.94, 20.27], [2.5, 2.5, 21.2], [0.0, 0.0, 21.2], [1.06, 3.95, 22.17], [3.95, 1.06, 22.17], [3.48, 3.48, 22.91], [1.53, 1.53, 22.91], [2.5, 5.01, 23.81], [5.01, 2.5, 23.81], [1.01, 4.0, 24.79], [3.99, 1.02, 24.79], [3.63, 3.64, 25.61], [1.37, 1.37, 25.6], [5.0, 5.01, 26.47], [2.5, 2.5, 26.37], [3.56, 1.44, 27.33], [1.44, 3.56, 27.34], [2.49, 2.5, 53.31], [4.99, 4.99, 52.55], [2.49, 4.99, 50.26], [5.0, 2.49, 50.26], [2.49, 2.49, 50.74], [5.0, 4.99, 47.71], [2.49, 2.49, 47.03], [5.0, 4.99, 44.42], [2.49, 2.49, 43.74], [5.0, 2.49, 41.34], [2.49, 4.99, 41.35], [5.0, 4.99, 41.35], [2.49, 2.49, 38.95], [5.0, 4.99, 38.27], [2.49, 2.49, 35.66], [5.0, 4.99, 34.98], [2.49, 4.99, 32.58], [4.99, 2.49, 32.58], [2.49, 2.48, 32.96], [4.99, 4.99, 30.16], [2.48, 2.47, 29.55]], "relaxed_positions_A": [[1.16, 1.18, 7.17], [3.84, 3.85, 7.17], [5.0, 2.51, 8.13], [2.5, 0.01, 8.13], [3.5, 1.51, 9.02], [1.5, 3.51, 9.02], [1.07, 1.08, 9.85], [3.94, 3.93, 9.85], [2.5, 2.51, 10.73], [5.01, 0.0, 10.76], [1.08, 3.93, 11.67], [3.93, 1.08, 11.67], [3.49, 3.49, 12.41], [1.52, 1.52, 12.41], [2.5, 0.0, 13.36], [0.0, 2.5, 13.36], [0.99, 4.02, 14.32], [4.02, 0.99, 14.32], [3.57, 3.57, 15.04], [1.44, 1.44, 15.04], [0.0, 0.0, 15.98], [2.5, 2.5, 15.98], [3.57, 1.44, 16.91], [1.44, 3.57, 16.91], [0.99, 0.99, 17.64], [4.02, 4.02, 17.64], [0.0, 2.5, 18.59], [2.5, 0.0, 18.59], [3.49, 1.52, 19.54], [1.52, 3.49, 19.54], [1.07, 1.07, 20.27], [3.94, 3.94, 20.27], [2.5, 2.5, 21.2], [0.0, 0.0, 21.2], [1.07, 3.94, 22.13], [3.94, 1.07, 22.13], [3.48, 3.48, 22.89], [1.53, 1.53, 22.89], [2.5, 5.01, 23.82], [5.01, 2.5, 23.82], [1.01, 3.99, 24.76], [3.99, 1.01, 24.76], [3.64, 3.64, 25.57], [1.37, 1.37, 25.57], [5.01, 5.01, 26.51], [2.5, 2.5, 26.34], [3.56, 1.44, 27.29], [1.44, 3.56, 27.29], [2.49, 2.51, 53.11], [5.0, 5.0, 52.35], [2.49, 5.0, 50.06], [5.0, 2.5, 50.07], [2.5, 2.5, 50.55], [5.0, 5.0, 47.52], [2.5, 2.5, 46.84], [5.0, 5.0, 44.22], [2.49, 2.5, 43.54], [5.0, 2.5, 41.15], [2.5, 5.0, 41.15], [5.0, 5.0, 41.15], [2.49, 2.5, 38.76], [5.0, 5.0, 38.07], [2.5, 2.5, 35.46], [5.0, 5.0, 34.78], [2.49, 5.0, 32.43], [5.0, 2.5, 32.43], [2.49, 2.5, 32.7], [5.0, 5.0, 29.92], [2.5, 2.5, 29.5]], "largest_force_eV_per_A": 0.074}, "run_times": ["structure search with the learned potential PET-MAD and D3 (69 atoms): 184 s on 16 vCPUs (AMD EPYC).", "r²SCAN+rVV10 potentials and edges of a bulk crystal in our DFT code, 2 runs (7 to 12 atoms): 6 to 9 s each on 16 vCPUs (AMD EPYC, Intel Xeon).", "HSE06 band edges of a bulk crystal in our DFT code, 2 runs (7 to 12 atoms): 10 to 13 s each on 16 vCPUs (AMD EPYC).", "r²SCAN+rVV10 relaxation of a slab in our DFT code, 5 runs (21 to 69 atoms): 33 to 362 s each on 16 vCPUs (AMD EPYC, Intel Xeon).", "r²SCAN+rVV10 single point of a slab in our DFT code, 5 runs (21 to 69 atoms): 16 to 62 s each on 16 vCPUs (AMD EPYC, Intel Xeon)."]}